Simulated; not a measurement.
{"material": "amorphous Si₈₉Al₁₁ oxynitride with 26% N", "family": "silicate, aluminate and oxynitride glasses", "design": {"Al": 11, "Mg": 0, "Sr": 0, "La": 0, "Y": 0, "Sc": 0, "Ta": 0, "Ti": 0, "nitrogen": 26}, "nominal_atomic_percent": {"Si": 32.71, "Al": 4.04, "O": 46.81, "N": 16.45}, "method": "One small cell of this glass, which a learned potential quenched from the melt. r²SCAN in the DFT code relaxed the atoms without spin, in a cell whose volume the potential had set, and HSE06 was run on the result. A gap lies between a cell's highest filled and lowest empty levels at Γ, so tail and defect states count. The formation energy is from the elements' crystals and O₂ and N₂ molecules, with no correction. The quench is many orders of magnitude faster than any real melt's, and the glass has no hydrogen or pores, so a deposited film may be denser or lighter. This composition may crystallise, unmix or lose nitrogen when it is really melted.", "check_against_measurements": "None of these values has been checked against measurements.", "atoms_in_the_cell": {"Al": 3, "N": 13, "O": 37, "Si": 26}, "shows_crystalline_order": false, "formation_energy_ev_per_atom": -2.374, "r2scan_gap_ev": 4.251, "hse06_gap_ev": 5.248, "relaxation": {"converged": true, "steps": 7, "energy_change_ev": -0.064, "largest_force_left_ev_per_angstrom": 0.018}, "structure_from_the_learned_potential": {"cubic_cell_side_angstrom": 10.134, "positions_angstrom": {"Al": [[8.597, 7.729, 8.475], [9.151, 4.432, 5.72], [1.179, 2.636, 3.119]], "N": [[6.329, 4.673, 8.064], [3.459, 3.404, 5.562], [2.252, 8.361, 3.169], [8.456, 2.88, 5.257], [7.603, 0.848, 4.202], [5.149, 9.626, 7.352], [1.285, 4.577, 9.768], [3.12, 1.235, 6.67], [1.397, 4.428, 2.611], [3.024, 5.901, 4.332], [1.322, 3.453, 7.54], [3.449, 0.778, 9.513], [4.85, 7.129, 2.646]], "O": [[1.392, 8.214, 5.707], [5.021, 1.571, 1.499], [4.67, 3.189, 9.679], [9.38, 4.989, 1.312], [4.331, 3.687, 3.093], [4.163, 1.237, 4.007], [7.382, 8.555, 2.904], [3.413, 8.023, 0.595], [5.798, 2.114, 5.883], [1.613, 6.387, 7.62], [7.973, 5.589, 6.177], [4.619, 5.701, 0.099], [3.63, 4.927, 8.05], [6.17, 1.029, 9.326], [9.564, 9.078, 4.202], [0.84, 1.838, 9.865], [2.499, 1.823, 1.929], [4.356, 8.274, 5.047], [7.672, 3.342, 2.7], [9.786, 1.929, 2.769], [0.623, 4.748, 5.258], [5.795, 6.999, 6.888], [1.455, 9.66, 0.89], [7.138, 4.365, 0.36], [1.158, 6.868, 1.113], [7.011, 8.737, 5.452], [1.31, 2.194, 4.822], [8.99, 3.522, 8.778], [0.351, 6.704, 3.785], [10.076, 8.321, 7.92], [2.529, 8.913, 7.909], [7.46, 8.939, 8.658], [8.486, 6.115, 8.942], [5.526, 5.034, 5.217], [7.312, 5.935, 2.562], [6.232, 7.62, 0.716], [7.614, 0.877, 7.108]], "Si": [[1.366, 7.962, 7.302], [2.065, 2.62, 6.202], [4.884, 4.632, 9.025], [0.467, 3.217, 9.036], [4.071, 2.131, 2.654], [4.863, 1.642, 10.009], [2.057, 0.958, 0.404], [6.378, 5.518, 6.534], [3.532, 0.058, 7.853], [8.467, 2.24, 3.619], [4.108, 4.561, 4.535], [7.794, 4.665, 9.024], [7.89, 4.642, 1.773], [0.812, 8.203, 4.21], [5.54, 8.421, 6.154], [6.541, 7.334, 2.321], [7.354, 1.672, 5.724], [2.029, 4.953, 8.224], [1.371, 5.433, 3.995], [7.932, 9.327, 4.212], [6.621, 0.042, 8.12], [3.64, 7.45, 3.826], [4.254, 1.878, 5.536], [0.847, 5.237, 1.18], [4.677, 7.083, 0.899], [2.027, 8.223, 1.447]]}}, "structure_relaxed_by_dft": {"cubic_cell_side_angstrom": 10.134, "positions_angstrom": {"Al": [[8.619, 7.75, 8.483], [9.117, 4.444, 5.69], [1.167, 2.627, 3.127]], "N": [[6.326, 4.685, 8.069], [3.474, 3.406, 5.584], [2.256, 8.365, 3.167], [8.441, 2.882, 5.231], [7.599, 0.839, 4.19], [5.164, 9.639, 7.348], [1.276, 4.582, 9.767], [3.12, 1.221, 6.662], [1.357, 4.424, 2.62], [3.007, 5.902, 4.338], [1.33, 3.449, 7.54], [3.455, 0.774, 9.511], [4.845, 7.122, 2.659]], "O": [[1.402, 8.204, 5.699], [5.043, 1.577, 1.504], [4.656, 3.181, 9.666], [9.362, 5.029, 1.285], [4.313, 3.692, 3.104], [4.175, 1.252, 4.008], [7.382, 8.537, 2.905], [3.433, 8.033, 0.603], [5.807, 2.08, 5.912], [1.602, 6.379, 7.611], [7.956, 5.599, 6.176], [4.575, 5.686, 0.112], [3.627, 4.924, 8.042], [6.187, 1.049, 9.313], [9.564, 9.081, 4.214], [0.851, 1.841, 9.855], [2.505, 1.828, 1.922], [4.37, 8.272, 5.054], [7.682, 3.331, 2.679], [9.792, 1.901, 2.76], [0.593, 4.763, 5.255], [5.8, 7.009, 6.896], [1.452, 9.657, 0.881], [7.123, 4.396, 0.359], [1.174, 6.873, 1.107], [7.023, 8.739, 5.46], [1.301, 2.193, 4.831], [8.984, 3.527, 8.786], [0.346, 6.716, 3.763], [10.085, 8.35, 7.908], [2.541, 8.899, 7.912], [7.45, 8.934, 8.672], [8.496, 6.129, 8.928], [5.525, 5.045, 5.209], [7.313, 5.916, 2.598], [6.241, 7.552, 0.731], [7.652, 0.859, 7.102]], "Si": [[1.373, 7.955, 7.297], [2.071, 2.617, 6.197], [4.874, 4.635, 9.031], [0.466, 3.226, 9.033], [4.082, 2.137, 2.659], [4.872, 1.639, 10.015], [2.058, 0.96, 0.404], [6.368, 5.528, 6.534], [3.536, 0.051, 7.843], [8.47, 2.224, 3.603], [4.096, 4.57, 4.548], [7.795, 4.684, 9.034], [7.881, 4.644, 1.774], [0.805, 8.204, 4.205], [5.553, 8.425, 6.152], [6.542, 7.311, 2.34], [7.366, 1.66, 5.72], [2.025, 4.948, 8.225], [1.35, 5.44, 3.997], [7.93, 9.322, 4.205], [6.641, 0.052, 8.117], [3.637, 7.452, 3.838], [4.265, 1.878, 5.543], [0.834, 5.243, 1.178], [4.682, 7.065, 0.917], [2.044, 8.225, 1.442]]}}, "run_times": ["a learned potential's quench at 7 K/ps in LAMMPS, 4 melts to a run, 4 runs (400 to 403 atoms): 4,050 to 5,487 s each on 4 vCPUs (AMD EPYC).", "a learned potential's quench of 6 small cells in LAMMPS (79 atoms): 349 s on 4 vCPUs (AMD EPYC).", "r²SCAN relaxation, 6 runs (79 atoms): 10 to 52 s each on 16 vCPUs (AMD EPYC, Intel Xeon).", "r²SCAN single point, 6 runs (79 atoms): 5 to 11 s each on 16 vCPUs (AMD EPYC, Intel Xeon).", "HSE06 single point, 6 runs (79 atoms): 12 to 21 s each on 16 vCPUs (AMD EPYC, Intel Xeon)."]}